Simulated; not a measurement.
{"property": "how strain changes a point defect's energies", "host": "β-Si3N4", "formula": "Si3N4", "defect": "C on a site of N paired with an interstitial O", "symbol": "C_N–O_i", "method": "Plane-wave PAW DFT, in a supercell of 168 sites with one k-point away from Γ, Gaussian smearing of 0.01 eV and no symmetry, at 0 K and without vibrations, dispersion or spin–orbit coupling. Each charge starts from its own lowest site, structure and spin, which a search of many sites, rebonded shapes and random moves had found in r²SCAN and HSE06, without strain and with an older build. HSE06 relaxed the atoms to 0.005 eV/Å without strain, and to 0.01 at each strain of the series. DD-r²SCAN and r²SCAN each moved the atoms again, without strain. Each method has its own lattice and elastic constants, and its cutoff's middle is 510 eV in HSE06, 570 eV in DD-r²SCAN and 570 eV in r²SCAN. DD-r²SCAN is a dielectric-dependent global hybrid on r²SCAN, whose 24.8% of exact exchange is the inverse of r²SCAN's optical permittivity. Each relaxed cell was searched for lower electronic states, with an open shell's net spin held. A strained one starts from the unstrained structure and magnetic order, so another form may come lower under strain. Dipoles come from the stress less the perfect supercell's, averaged over the defect's own symmetry. Charged formation energies have Kumagai and Oba's correction, with r²SCAN's static permittivity and its slope in the strain. Their dipoles take the band edge's own slope, in place of the program's estimated offset.", "known_error": "Against measurements, and as a share of their mean size, HSE06 missed the volumes of 12 dopants in Si, Ge, GaAs and diamond by 20% on average, the pressure shifts of 16 levels in Si, Ge, GaAs and InP by 19%, and the traceless dipoles of 6 defects in Si and diamond by 26%, with every clear sign right. Most of those levels' shifts are largely the band's own. No other host was checked, and so no oxide or nitride.", "definitions": "Strain and stress are positive in tension. The conventional cell's a lies along x and its b in the plane of x and y, and tensors are listed as xx, yy, zz, yz, xz and xy. The elastic dipole is minus the formation energy's slope in the strain, with the atoms' chemical potentials fixed. The relaxation volume is that energy's slope in the pressure, where 1 Å³ is 6.24 meV/GPa. It's the crystal's change of volume at a fixed number of sites. An atom's listed neighbours are only its nearest, and may leave out bonds that are over about a tenth longer. A charged defect's values depend on where its electrons go, and have the Fermi level tied to the valence band's top unless they name the conduction band. Where a strain splits either edge, dipoles and slopes take its mean, while the series takes the highest valence state and the lowest conduction one. Under biaxial strain the crystal is a film on the named plane with a free face, and under uniaxial stress a bar along the named direction with free sides, both by linear elasticity. Slopes are for the printed orientation under each equivalent plane or direction. The series takes at each sign the one that lowers the energy most, as if the defect could turn. Each charge is oriented and turned by itself, so the difference of two charges' printed slopes needn't be a level's. The values hold only for the printed form and its copies under the host's symmetry. Any form on an unlike site or along an unlike bond wasn't strained, though it can lie close in energy and have slopes of the other sign.", "notes": ["By the search it can also take the charge -3 and +2, at which it wasn't strained.", "All the methods share a supercell and k-point that needn't have the host's symmetry. Where an unpaired electron has nearly equal orbitals to choose from, that can pick one or turn the dipole."], "host_crystal": {"space_group": "P6_3/m", "a_b_c_Å": {"HSE06": [7.598, 7.598, 2.903], "DD-r²SCAN": [7.566, 7.566, 2.892], "r²SCAN": [7.605, 7.605, 2.906]}, "volume_per_atom_Å3": {"HSE06": 10.36, "DD-r²SCAN": 10.24, "r²SCAN": 10.4}, "bulk_modulus_GPa": {"HSE06": 257, "DD-r²SCAN": 269, "r²SCAN": 254}, "elastic_constants_in_HSE06_GPa": {"C11": 439, "C12": 199, "C13": 116, "C33": 571, "C44": 109, "C66": 120}, "band_gap_eV": {"HSE06": 5.78, "DD-r²SCAN": 7.01, "r²SCAN": 4.99}, "gap_under_pressure_meV_per_GPa": {"HSE06": 13.8, "DD-r²SCAN": 14.1, "r²SCAN": 14.4}, "dipole_to_add_per_unit_charge_for_the_conduction_band_in_HSE06_eV": [-4.3, -4.3, 21.1, 0.0, 0.0, 0.0]}, "states": [{"charge": 1, "net_spin_μB": 0, "structure_in_HSE06": {"point_group_within_0.1_Å": "m", "in_words": "One O lies between the sites, with 1 C at 1.23 Å and 1 Si at 1.63 Å. One C has 1 O at 1.23 Å and 2 Si at 1.86 to 1.88 Å, and lies 0.38 Å from a site of N, which in the perfect crystal has 3 neighbours at a mean 1.73 Å. The host's other largest moves are Si by 0.68 Å, Si by 0.38 Å, N by 0.36 Å and N by 0.35 Å.", "nearest_atoms_Å": ["O -0.40 0.46 0.01", "C 0.40 -0.46 -0.01", "Si -1.91 1.07 0.00", "Si 2.02 0.46 -0.01", "Si -0.12 -2.27 0.00", "N -1.67 1.80 -1.52", "N -1.68 1.80 1.52"]}, "Bader_charges_and_volumes_in_HSE06": "O -1.44 e and 10.5 Å³; C -0.28 e and 10.1 Å³; the perfect host's N -2.39 e and 15.7 Å³; the perfect host's Si +3.19 e and 3.2 Å³", "elastic_dipole_eV": {"HSE06": [26.6, 26.1, 7.8, 0.0, 0.0, -3.2], "DD-r²SCAN": [27.5, 27.3, 7.9, 0.0, 0.0, -3.7], "r²SCAN": [26.2, 26.2, 7.5, 0.0, 0.0, -3.2]}, "relaxation_volume_Å3": {"HSE06": 12.9, "DD-r²SCAN": 12.7, "r²SCAN": 12.9}, "relaxation_volume_with_the_Fermi_level_at_the_conduction_band_Å3": {"HSE06": 15.1, "DD-r²SCAN": 15.0, "r²SCAN": 15.2}, "slopes_of_the_formation_energy": {"meV_per_%_of_biaxial_strain": {"(0 0 1)": {"HSE06": -495, "DD-r²SCAN": -516, "r²SCAN": -494}}, "meV_per_%_of_strain_under_uniaxial_stress": {"[1 0 0]": {"HSE06": -146, "DD-r²SCAN": -150, "r²SCAN": -143}, "[1 1 0]": {"HSE06": -102, "DD-r²SCAN": -103, "r²SCAN": -103}, "[0 1 0]": {"HSE06": -180, "DD-r²SCAN": -193, "r²SCAN": -183}}}}, {"charge": 0, "net_spin_μB": 1, "structure_in_HSE06": {"point_group_within_0.04_Å": "m", "in_words": "One O lies between the sites, with 1 C at 1.36 Å. One C has 1 O at 1.36 Å and 3 Si at 1.85 to 1.89 Å, and lies 0.34 Å from a site of N, which in the perfect crystal has 3 neighbours at a mean 1.73 Å. The largest moments, in μB, are 0.62 on O and 0.13 on C.", "nearest_atoms_Å": ["O 0.68 0.00 0.00", "C -0.68 0.00 0.00", "Si -0.85 -1.84 0.00", "Si -1.04 1.06 -1.52", "Si -1.04 1.06 1.52"]}, "Bader_charges_and_volumes_in_HSE06": "O -0.85 e and 12.5 Å³; C -1.42 e and 12.7 Å³", "elastic_dipole_eV": {"HSE06": [5.4, 11.1, 7.3, 0.0, 0.0, 1.4], "DD-r²SCAN": [5.3, 11.8, 7.6, 0.0, 0.0, 1.7], "r²SCAN": [5.2, 11.2, 7.2, 0.0, 0.0, 1.4]}, "relaxation_volume_Å3": {"HSE06": 5.0, "DD-r²SCAN": 4.9, "r²SCAN": 5.0}, "slopes_of_the_formation_energy": {"meV_per_%_of_biaxial_strain": {"(0 0 1)": {"HSE06": -136, "DD-r²SCAN": -140, "r²SCAN": -135}}, "meV_per_%_of_strain_under_uniaxial_stress": {"[1 0 0]": {"HSE06": 1, "DD-r²SCAN": 6, "r²SCAN": 4}, "[1 1 0]": {"HSE06": -77, "DD-r²SCAN": -85, "r²SCAN": -78}, "[0 1 0]": {"HSE06": -41, "DD-r²SCAN": -43, "r²SCAN": -43}}}}, {"charge": -1, "net_spin_μB": 0, "structure_in_HSE06": {"point_group_within_0.1_Å": "m", "in_words": "One O lies between the sites, with 1 C at 1.46 Å and 1 Si at 1.85 Å. One C has 1 O at 1.46 Å and 3 Si at 1.84 to 1.85 Å, and lies 0.38 Å from a site of N, which in the perfect crystal has 3 neighbours at a mean 1.73 Å. The host's other largest moves are Si by 0.36 Å.", "nearest_atoms_Å": ["O 0.72 0.10 0.00", "C -0.72 -0.10 0.00", "Si 1.01 1.94 0.00", "Si -0.87 -1.94 0.00", "Si -1.14 0.82 -1.54", "Si -1.14 0.82 1.54"]}, "Bader_charges_and_volumes_in_HSE06": "O -1.24 e and 13.4 Å³; C -1.76 e and 13.4 Å³", "elastic_dipole_eV": {"HSE06": [5.4, 0.7, 14.1, 0.0, 0.0, -2.7], "DD-r²SCAN": [5.6, 0.8, 14.5, 0.0, 0.0, -2.8], "r²SCAN": [5.5, 1.1, 13.9, 0.0, 0.0, -2.7]}, "relaxation_volume_Å3": {"HSE06": 4.0, "DD-r²SCAN": 4.0, "r²SCAN": 4.1}, "relaxation_volume_with_the_Fermi_level_at_the_conduction_band_Å3": {"HSE06": 1.8, "DD-r²SCAN": 1.7, "r²SCAN": 1.8}, "slopes_of_the_formation_energy": {"meV_per_%_of_biaxial_strain": {"(0 0 1)": {"HSE06": -4, "DD-r²SCAN": -6, "r²SCAN": -11}}, "meV_per_%_of_strain_under_uniaxial_stress": {"[1 0 0]": {"HSE06": -34, "DD-r²SCAN": -36, "r²SCAN": -34}, "[1 1 0]": {"HSE06": 49, "DD-r²SCAN": 50, "r²SCAN": 45}, "[0 1 0]": {"HSE06": -18, "DD-r²SCAN": -19, "r²SCAN": -20}}}}], "levels": [{"transition": "(+1/0)", "notes": ["These charges' lowest forms are different centres, on unlike sites. So this level and its shifts hold only if the defect can move from one to the other."], "above_the_valence_band_eV": {"HSE06": 1.26, "DD-r²SCAN": 1.65, "r²SCAN": 0.58}, "growth_of_its_distance_from_the_valence_band_meV_per_GPa": {"HSE06": -49, "DD-r²SCAN": -49, "r²SCAN": -49}, "growth_of_its_distance_from_the_conduction_band_meV_per_GPa": {"HSE06": 63, "DD-r²SCAN": 63, "r²SCAN": 64}}, {"transition": "(0/-1)", "above_the_valence_band_eV": {"HSE06": 1.41, "DD-r²SCAN": 2.02, "r²SCAN": 0.84}, "growth_of_its_distance_from_the_valence_band_meV_per_GPa": {"HSE06": -6, "DD-r²SCAN": -6, "r²SCAN": -5}, "growth_of_its_distance_from_the_conduction_band_meV_per_GPa": {"HSE06": 20, "DD-r²SCAN": 20, "r²SCAN": 20}}], "agreement_of_the_methods": "Each of the defect's volumes and slopes has 3 methods. Of the 20 that aren't close to zero, they agree on every sign, and their range is a median 4% of the largest size. They agree on the order of the charges' volumes.", "series_in_HSE06": {"hydrostatic_pressure": {"volume_change_%": [-1.5, 0.0, 1.5], "pressure_GPa": [3.96, 0.0, -3.74], "band_gap_eV": [5.837, 5.784, 5.731], "charge_+1": {"change_in_formation_energy_meV": [310, 0, -309], "the_same_at_the_conduction_band_meV": [363, 0, -361], "mean_distance_from_O_to_its_1_nearest_C_Å": [1.226, 1.227, 1.227], "mean_distance_from_C_to_its_1_nearest_O_Å": [1.226, 1.227, 1.227]}, "charge_0": {"change_in_formation_energy_meV": [120, 0, -119], "mean_distance_from_O_to_its_1_nearest_C_Å": [1.361, 1.362, 1.361], "mean_distance_from_C_to_its_1_nearest_O_Å": [1.361, 1.362, 1.361]}, "charge_-1": {"change_in_formation_energy_meV": [95, 0, -99], "mean_distance_from_O_to_its_1_nearest_C_Å": [1.458, 1.458, 1.458], "mean_distance_from_C_to_its_1_nearest_O_Å": [1.458, 1.458, 1.458]}, "(+1/0)_between_different_centres_above_the_valence_band_eV": [1.066, 1.255, 1.445], "(0/-1)_above_the_valence_band_eV": [1.389, 1.414, 1.434], "notes": ["At +1.5%, the two levels of the charge 0 are in reverse order, so these forms give it no stable range there, though another of its centres might."]}, "biaxial_strain_on_(0 0 1)": {"strain_%": [-2.0, -1.0, 0.0, 1.0, 2.0], "stress_GPa": [-12.24, -6.02, 0.0, 5.8, 11.34], "volume_change_per_unit_strain": 1.59, "band_gap_eV": [5.433, 5.61, 5.784, 5.918, 5.763], "rise_of_the_valence_top_beyond_its_mean_slope_meV": [2, 1, 0, 1, 4], "charge_+1": {"change_in_formation_energy_meV": [945, 486, 0, -502, -1014], "the_same_at_the_conduction_band_meV": [594, 312, 0, -368, -1035], "mean_distance_from_O_to_its_1_nearest_C_Å": [1.225, 1.226, 1.227, 1.228, 1.229], "mean_distance_from_C_to_its_1_nearest_O_Å": [1.225, 1.226, 1.227, 1.228, 1.229]}, "charge_0": {"change_in_formation_energy_meV": [272, 136, 0, -135, -269], "mean_distance_from_O_to_its_1_nearest_C_Å": [1.366, 1.364, 1.362, 1.358, 1.355], "mean_distance_from_C_to_its_1_nearest_O_Å": [1.366, 1.364, 1.362, 1.358, 1.355]}, "charge_-1": {"change_in_formation_energy_meV": [0, 1, 0, -8, -31], "mean_distance_from_O_to_its_1_nearest_C_Å": [1.455, 1.457, 1.458, 1.459, 1.462], "mean_distance_from_C_to_its_1_nearest_O_Å": [1.455, 1.457, 1.458, 1.459, 1.462]}, "(+1/0)_between_different_centres_above_the_valence_band_eV": [0.583, 0.906, 1.255, 1.623, 2.001], "(0/-1)_above_the_valence_band_eV": [1.141, 1.279, 1.414, 1.541, 1.651], "notes": ["At +1% and +2%, the two levels of the charge 0 are in reverse order, so these forms give it no stable range there, though another of its centres might."]}, "uniaxial_stress_along_[1 0 0]_unless_another_is_named": {"strain_%": [-1.0, 0.0, 1.0], "stress_GPa": [-3.38, 0.0, 3.43], "volume_change_per_unit_strain": 0.46, "band_gap_eV": [5.732, 5.784, 5.831], "charge_+1": {"direction": ["[1 1 0]", null, "[0 1 0]"], "change_in_formation_energy_meV": [103, 0, -182], "the_same_at_the_conduction_band_meV": [51, 0, -135], "mean_distance_from_O_to_its_1_nearest_C_Å": [1.225, 1.227, 1.228], "mean_distance_from_C_to_its_1_nearest_O_Å": [1.225, 1.227, 1.228]}, "charge_0": {"direction": ["[1 0 0]", null, "[1 1 0]"], "change_in_formation_energy_meV": [0, 0, -78], "mean_distance_from_O_to_its_1_nearest_C_Å": [1.362, 1.362, 1.36], "mean_distance_from_C_to_its_1_nearest_O_Å": [1.362, 1.362, 1.36]}, "charge_-1": {"direction": ["[1 1 0]", null, "[1 0 0]"], "change_in_formation_energy_meV": [-49, 0, -33], "mean_distance_from_O_to_its_1_nearest_C_Å": [1.457, 1.458, 1.458], "mean_distance_from_C_to_its_1_nearest_O_Å": [1.457, 1.458, 1.458]}, "(+1/0)_between_different_centres_above_the_valence_band_eV": [1.152, 1.255, 1.36], "(0/-1)_above_the_valence_band_eV": [1.365, 1.414, 1.458]}}, "run_times": ["HSE06 relaxation and search for lower states of the perfect supercell, in the DFT code (168 atoms): 25 s on one H200.", "HSE06 relaxation and search for lower states, in the DFT code, 3 runs (169 atoms): 27 to 55 s each on one H100.", "HSE06 relaxations and searches for lower states under strain of the perfect supercell, in the DFT code, 4 runs (168 atoms): 36 to 72 s each on one H200.", "HSE06 relaxations and searches for lower states under strain of the perfect supercell, in the DFT code (168 atoms): 38 s on one H100.", "HSE06 relaxations and searches for lower states under strain, in the DFT code, 3 runs (169 atoms): 153 to 204 s each on one H100.", "DD-r²SCAN relaxation and search for lower states of the perfect supercell, in the DFT code (168 atoms): 33 s on one H100.", "DD-r²SCAN relaxation and search for lower states, in the DFT code, 3 runs (169 atoms): 39 to 51 s each on one H100.", "r²SCAN relaxation and search for lower states of the perfect supercell, in the DFT code (168 atoms): 95 s on 8 vCPUs (AMD EPYC).", "r²SCAN relaxation and search for lower states, in the DFT code, 3 runs (169 atoms): 116 to 206 s each on 8 vCPUs (AMD EPYC)."]}